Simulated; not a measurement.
{"formula": "CdSb2", "space_group": "P4_32_12", "property": "band gap", "method": {"name": "HSE06, without phonons or spin–orbit coupling, but for the values that name the coupling", "program": "dft", "known_error": "In our tests on 150 semiconductors to which it gave 1 to 4 eV, HSE06 missed the measured gap by 0.3 eV on average, and was up to about 1 eV too narrow in ionic ones."}, "notes": ["The change that spin–orbit coupling makes to the gap is from HSE06 made self-consistent with it.", "In our tests on 16 gaps under 4 eV, HSE06 with the coupling was 0.2 eV narrower than measured on average, and it can be 1 eV narrower in an ionic crystal."], "structure": {"cell": {"a": 6.173, "c": 22.24}, "sites": [["Cd", "8b", 0.1441, 0.3603, 0.3009], ["Sb", "8b", 0.0087, 0.0204, 0.377], ["Sb", "8b", 0.1718, 0.3098, 0.804]], "relaxed_in": "r²SCAN+rVV10", "starting_structure": "a guess, made by putting other elements into another crystal's structure, and relaxing or resizing it with learned potentials"}, "values": {"band_gap_eV": 1.2, "gap_type": "direct", "valence_top_at": "M", "conduction_bottom_at": "M", "least_direct_gap_eV": 1.2, "band_gap_with_spin_orbit_eV": 1.13, "least_direct_gap_with_spin_orbit_eV": 1.13}, "ground_state": {"method": "r²SCAN+rVV10", "program": "dft", "energy_above_hull_meV_per_atom": 37, "band_gap_eV": 0.88, "band_gap_with_spin_orbit_eV": 0.83, "magnetic_order": "none"}, "notes_on_the_results": {"notes": ["The remaining notes are on the crystal's structure and ground state.", "Another structure of this formula, one built by analogy with a form of CdAs₂, in space group I4_122, lies 17 meV per atom below the crystal."]}, "run_times": {"this_property": ["HSE06 single point with band energies, 2 runs (24 atoms): 33 s (9 k-points, bands at 2 k-points) and 67 s (18 k-points, bands at 6 k-points) on 32 vCPUs (AMD EPYC).", "HSE06+SOC single point with band energies (24 atoms, 9 k-points, bands at 2 k-points): 4.3 min on 32 vCPUs (AMD EPYC).", "Together these used 3.2 vCPU-hours."]}}